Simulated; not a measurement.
{"property": "segregation of a dopant, solute or vacancy to a planar fault", "host": "Nb", "host_structure": "bcc", "fault": "top of the slip by 1/2[1 -1 1] on (1 1 0)", "guest": "a vacancy of Nb", "series": ["Guests on sites of Nb at the top of the slip by 1/2[1 -1 1] on (1 1 0) in bcc Nb"], "definition": "A segregation energy is that of the cell with the guest at a site, less that with it at the reference, 10.6 Å from the fault's middle. A negative one means that the fault binds the guest. The crystal has slipped by 0.50 of the vector, where its energy is highest, so a negative one lowers the barrier to slip.", "method": "r²SCAN, with plane waves and PAW, in a fixed periodic cell of 108 sites, in which the faults lie 21 Å apart and the guest 9.3 Å from its images. The learned potential PET-MAD, which knows no charge, relaxed 15 starts, with the guest or its neighbours pushed off each site. r²SCAN relaxed every atom, from each ideal site and from a form off it, keeping each start's symmetry, with each atomic plane's centre held sideways. The plane waves faded out smoothly about a cutoff of 330 eV, with Gaussian smearing of 0.2 eV, and energies are taken to zero width. It was relaxed on 4×3×1 k-points, and its energy is on 7×6×2 (generalised). The DFT code's search for lower electronic states ran on each final structure, on the coarser mesh, and included magnetic ones. PBEsol and RPBE repeated the main sites as single points on r²SCAN's structures, at 300 and 300 eV. The structures were scaled by 0.991 for PBEsol and 1.008 for RPBE, which brings the pure host to that functional's own volume. There is no spin–orbit coupling, and no vibration or temperature. Neighbours are listed out to 3.49 Å, or to 1.22 times the nearest one's distance if that is more.", "known_errors": "These segregation energies haven't been checked against measurements. Wider or longer cells, or denser k-meshes, moved the energies of ten substitutional solutes in nonmagnetic elemental metals by 0.005 eV (5%) on average, and at most by 0.02. Larger cells weren't tried in compounds. A search with three times the starts and no symmetry changed one of 13 cases drawn at random, none of them an interstitial, by over 0.01 eV. That was Ni in TiN, by 0.06, which can leave its site in several directions. A metal's expansion is an estimate, corrected by the finer mesh's stress and a guessed stiffness, and can differ by 0.05 Å from its relaxed structure's.", "segregation_energy_on_the_site_nearest_the_fault's_middle_eV": {"r2SCAN": -0.739, "PBEsol": -0.697, "RPBE": -0.624}, "agreement": "The methods agree on the sign. They span 0.115, or 17% of their mean size.", "sites": [{"height_ang": -1.25, "segregation_energy_eV": {"r2SCAN": -0.739, "PBEsol": -0.697, "RPBE": -0.624}, "r2SCAN": {"without_the_guest": {"neighbours_ang": "4 Nb at 2.861, 2 Nb at 2.868, 2 Nb at 2.882, 2 Nb at 3.304, 2 Nb at 3.310", "bader_charge_e": -0.02}, "neighbours_ang": "1 Nb at 2.104, 1 Nb at 2.154, 1 Nb at 2.675, 1 Nb at 2.683, 2 Nb at 2.792, 2 Nb at 2.848, 1 Nb at 3.368, 1 Nb at 3.373", "segregation_on_the_coarser_mesh_eV": -0.779}}, {"height_ang": -3.6, "segregation_energy_eV": {"r2SCAN": 0.03, "PBEsol": 0.018, "RPBE": 0.011}, "r2SCAN": {"without_the_guest": {"neighbours_ang": "2 Nb at 2.846, 4 Nb at 2.861, 2 Nb at 2.868, 2 Nb at 3.291, 2 Nb at 3.304, 2 Nb at 3.310", "bader_charge_e": 0.02}, "neighbours_ang": "2 Nb at 2.709, 2 Nb at 2.740, 2 Nb at 2.745, 2 Nb at 2.760, 4 Nb at 3.356, 2 Nb at 3.377", "segregation_on_the_coarser_mesh_eV": 0.076}}, {"height_ang": -5.91, "segregation_energy_eV": {"r2SCAN": 0.038}, "r2SCAN": {"without_the_guest": {"neighbours_ang": "2 Nb at 2.846, 6 Nb at 2.862, 2 Nb at 3.291, 4 Nb at 3.305", "bader_charge_e": 0.01}, "neighbours_ang": "2 Nb at 2.705, 1 Nb at 2.714, 1 Nb at 2.719, 4 Nb at 2.732, 2 Nb at 3.341, 2 Nb at 3.375, 2 Nb at 3.378", "segregation_on_the_coarser_mesh_eV": 0.077}}, {"height_ang": -8.25, "segregation_energy_eV": {"r2SCAN": 0.004}, "r2SCAN": {"without_the_guest": {"neighbours_ang": "8 Nb at 2.862, 6 Nb at 3.305", "bader_charge_e": 0.0}, "neighbours_ang": "2 Nb at 2.705, 2 Nb at 2.721, 4 Nb at 2.728, 3 Nb at 3.365, 1 Nb at 3.370, 2 Nb at 3.381", "segregation_on_the_coarser_mesh_eV": 0.023}}, {"height_ang": -10.59, "role": "the reference", "stands_at_eV": 0.0, "r2SCAN": {"without_the_guest": {"neighbours_ang": "8 Nb at 2.861, 6 Nb at 3.304", "bader_charge_e": 0.0}, "neighbours_ang": "2 Nb at 2.697, 2 Nb at 2.708, 2 Nb at 2.721, 2 Nb at 2.740, 2 Nb at 3.360, 2 Nb at 3.373, 2 Nb at 3.383"}}], "relaxation_volume_at_the_reference_from_the_cell's_pressure_r2SCAN_ang3": -8.0, "clean_fault_r2SCAN": {"energy_mJ_per_m2": 670, "expansion_along_the_normal_ang": 0.15, "volume_for_each_site_ang3": 18.16}, "perfect_crystal_r2SCAN": {"space_group": "Im-3m (229)", "unstrained_cell_to_which_the_indices_refer": {"a_ang": 3.304, "b_ang": 3.304, "c_ang": 3.304, "alpha": 90.0, "beta": 90.0, "gamma": 90.0}, "bulk_modulus_at_fixed_shape_and_sites_GPa": 174}, "structures_r2SCAN": {"about": "The atoms are those nearest the guest, in Å from it, with z along the fault's normal.", "cell_ang": [[7.629, -5.395, 0.0], [1.907, 10.79, 0.0], [-1.431, 0.0, 21.181]], "at_a_height_of_-1.25_ang": ["Nb -0.675 1.992 -0.056", "Nb 0.701 -2.035 -0.067", "Nb 1.354 0.033 2.307", "Nb -1.362 -0.022 2.311", "Nb -1.011 -1.248 -2.282", "Nb 1.016 1.244 -2.285", "Nb 2.844 0.104 -0.035", "Nb -2.848 -0.099 -0.035", "Nb -1.942 1.363 -2.390", "Nb 1.948 -1.365 -2.391", "Nb -2.049 -2.827 0.037", "Nb 2.045 2.835 0.035", "Nb 0.413 2.798 2.422", "Nb -0.410 -2.796 2.425", "Nb 2.354 -2.713 2.345", "Nb -2.361 2.722 2.348", "Nb 0.073 3.956 -2.285", "Nb -0.078 -3.961 -2.282", "Nb -3.807 2.699 -0.026", "Nb 0.001 -0.004 -4.687", "Nb -3.882 -1.326 -2.269", "Nb 3.881 1.330 -2.273", "Nb -4.258 0.000 2.436", "Nb 0.507 -1.362 4.712", "Nb -0.510 1.361 4.714", "Nb 3.332 2.619 2.584", "Nb -3.331 -2.631 2.584"], "at_the_reference": ["Nb 0.907 1.278 2.194", "Nb -0.908 -1.278 -2.195", "Nb 0.907 1.287 -2.203", "Nb -0.908 -1.286 2.204", "Nb -2.721 0.009 0.014", "Nb 2.722 -0.009 -0.014", "Nb 0.916 -2.581 -0.003", "Nb -0.917 2.582 0.004", "Nb 1.948 -1.379 2.364", "Nb -1.950 1.380 -2.365", "Nb 1.953 -1.387 -2.373", "Nb -1.955 1.388 2.373", "Nb 1.952 2.763 -0.001", "Nb -1.952 -2.764 0.002", "Nb -0.002 0.002 -4.631", "Nb 0.000 -0.001 4.631", "Nb -3.806 -1.341 -2.303", "Nb 0.005 -4.034 -2.304", "Nb -0.004 4.035 2.305", "Nb 3.806 1.342 2.303", "Nb 3.803 1.342 -2.310", "Nb -3.802 -1.342 2.310", "Nb -0.005 4.039 -2.308", "Nb 0.006 -4.039 2.308", "Nb 3.814 -2.696 -0.001"]}, "run_times": ["r²SCAN relaxation of the perfect crystal, in the DFT code (1 atoms): 10 s on 8 vCPUs (AMD EPYC).", "r²SCAN single points of the perfect crystal, in the DFT code (9 atoms): 92 s on 8 vCPUs (AMD EPYC).", "r²SCAN relaxations and single points along a slip, in the DFT code (9 atoms): 544 s on 16 vCPUs (AMD EPYC).", "a search of a guest's sites and forms on the learned potential PET-MAD (108 atoms): 32 s on 16 vCPUs (AMD EPYC).", "r²SCAN runs of the wide cell without a guest, in the DFT code, 2 runs (108 atoms): 209 to 439 s each on 16 vCPUs (AMD EPYC).", "r²SCAN relaxation and single point of a guest at one site, in the DFT code, 10 runs (107 atoms): 1,461 to 3,002 s each on 16 vCPUs (AMD EPYC, AMD EPYC 9755, Intel Xeon, Intel Xeon 6975P-C).", "PBEsol search for the perfect crystal's volume, in the DFT code (1 atoms): 4 s on 8 vCPUs (AMD EPYC).", "PBEsol single points on r²SCAN's structures, in the DFT code, 3 runs (107 atoms): 511 to 641 s each on 16 vCPUs (AMD EPYC 9755, Intel Xeon 6975P-C).", "RPBE search for the perfect crystal's volume, in the DFT code (1 atoms): 4 s on 8 vCPUs (AMD EPYC).", "RPBE single points on r²SCAN's structures, in the DFT code, 3 runs (107 atoms): 559 to 643 s each on 16 vCPUs (AMD EPYC 9755, Intel Xeon 6975P-C)."]}